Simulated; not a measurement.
{"formula": "Y6RhS4", "space_group": "Cmcm", "property": "Bader charges", "method": {"name": "r²SCAN, with Bader's analysis of the density", "program": "our DFT code", "known_error": "In our tests on over 100 crystals, our DFT code's and VASP's mean charges of an element differed by 0.01 e in the median, and by about 0.3 e at most, in perchlorates, where our DFT code's match a calculation with all the electrons."}, "notes": ["Sites are numbered by element in the order of the structure's list, and are given only where an element's atoms differ by 0.05 e or more.", "A Bader charge is not an oxidation state: in a salt it's usually smaller, and in an alloy it also counts how the atoms share the space.", "Our own script averages the atoms' charges, and gives any maximum of the density on a bond between two like atoms of a non-metal or metalloid to those atoms.", "Electrons between the atoms, as in an electride, count as an atom's unless the density has a maximum there."], "caution": "The crystal's structure or ground state is in some doubt; see the notes after the results.", "values": {"mean_charges_e": {"Y": 1.6, "Rh": -2.91, "S": -1.68}, "charges_of_unlike_sites_e": {"Y1": 1.75, "Y2": 1.47, "Y3": 1.71, "Y4": 1.49}, "mean_basin_volumes_Å3": {"Y": 17.1, "Rh": 39.6, "S": 26.9}}, "structure": {"cell": {"a": 3.839, "b": 12.903, "c": 20.159}, "sites": [["Y", "4a", 0, 0, 0], ["Y", "4c", 0, 0.1763, 0.25], ["Y", "8f", 0, 0.273, 0.5883], ["Y", "8f", 0, 0.4407, 0.1665], ["Rh", "4c", 0, 0.8309, 0.25], ["S", "8f", 0, 0.0856, 0.1236], ["S", "8f", 0, 0.36, 0.0384]], "relaxed_in": "r²SCAN", "starting_structure": "a guess, made by putting other elements into another crystal's structure, and relaxing or resizing it with learned potentials"}, "ground_state": {"method": "r²SCAN", "program": "our DFT code", "energy_above_hull_meV_per_atom": 0, "magnetic_order": "ferromagnetic", "kind_of_order_is_decided_in_this_method": false}, "notes_on_the_results": {"notes": ["The remaining notes are on the crystal's structure and ground state.", "The magnetic order is undecided, since no order with opposed spins was tried. DFT often gives a metal weak moments that the real one lacks, so this one's may not be real."]}, "run_times": {"this_property": ["Our DFT code, r²SCAN single point with Bader charges, 2 runs (22 atoms, 216 k-points, spin-polarised): 1.8 to 1.9 min each on 16 vCPUs (AMD EPYC)."]}}